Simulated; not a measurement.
{"property": "cleavage", "host": "CaO", "host_structure": "rock-salt", "plane": "(2 1 0)", "series": ["The cleavage of rock-salt CaO", "The cleavage of rock-salt crystals on (2 1 0)"], "definition": "The work of separation is the energy to part the crystal at a cut, per unit area, and so is the sum of the two new faces' energies. The rigid one moves the two sides apart with no atom relaxed, and the traction is its slope with the opening. The cut is the one with the lowest relaxed work that was found in the plane's own cell, and the lowest work also counts any wider cell that was searched. Griffith's toughness is the stress intensity at which a sharp mode-I crack on this plane releases the lowest work, by anisotropic elasticity in plane strain. It is given as a range over the directions of the crack's front. It leaves out lattice trapping and plastic flow, so a ductile metal's real toughness is far higher. The z axis is the plane's normal, so a slab's upper face is (2 1 0).", "method": "r²SCAN in VASP 6.6.1 (a patched build), on 30 atoms that are 16.1 Å thick, in a cell of 4.79 × 5.87 Å at 66°, with about 12.5 Å of vacuum once they're apart. The learned potential PET-MAD ranked 2 cuts of the plane's own cell, and searched the lowest for other forms, in 34 relaxations from shakes and bursts of heat. It searched 2 doubled cells likewise, for reconstructions and stepped cuts, in 1584 more. r²SCAN then relaxed the starts that are listed, and every value and structure here is DFT's. No atom was added or removed, and a reconstruction of a longer period would be missed. Forms in which N or O pairs as in a molecule were left out, where there was any other. Proposed forms in which a layer peels off were left out, since in a metastable crystal they begin another phase. So were clean faces on which the search's heat or hard shakes had put an atom on another element's site, or sunk one metal below another, which takes diffusion. The slab's middle, with 6 of its atoms, was held as in the crystal. The rest was relaxed on 8 k-points, and the energy is on 25 k-points, with Gaussian smearing of 0.07 eV and, where its faces differ, a dipole correction. A relaxation had that only if the slab has a gap and its two vacuum levels differ by over 1 eV. The closed cell has the same points in the plane, and its cut was opened by lengthening its third vector. All values are from plane waves to 600 eV and the PAW datasets Ca_sv_GW and O_GW_new. Stresses were corrected for the basis's Pulay stress. Moments, parallel on each face, were tried on the atoms that lose bonds, in the rigid cut and in any low slab with a gap under 0.6 eV. A magnetic state is given if it's over 4 meV lower, so where moments are just setting in, a traction can be too high by a few per cent of the peak. PBEsol and r²SCAN+rVV10 repeated the key energies, and the traction at r²SCAN's peak, as single points on its structures, strained to their own lattices, but for r²SCAN+rVV10, which is on r²SCAN's. HSE06 repeated the relaxed work on the unstrained structures and 12 k-points, with r²SCAN's change to the finer mesh added. The other functionals had the starting moments of r²SCAN's magnetic states, and tried no others. Bader's charges are from critic2. Neighbours are listed out to 2.92 Å, or to 1.22 times the nearest one's distance if that is more, and gaps are those on the k-mesh. There is no spin–orbit coupling, zero-point motion or temperature.", "known_errors": "On the cases calculated so far, the main method missed its check against published measurements, most of them taken from abstracts or at second hand: Griffith's toughness was off by 31% (0.18 MPa√m) at the median of 37 measured planes of brittle crystals, and too low in 25, and the order was right in 92% of the pairs whose measurements differ by over 30%. The plane of lowest toughness was one that is seen to cleave most readily in 36 of 47 crystals. In a sample of planes, a finer k-mesh or a thicker slab moved the work by under 1%, but by 3% where a face reconstructs deeply. Single points in a second code, our DFT code, on the same structures gave most works within 2%, and all within about 4%. With dispersion a slab still attracts its images: twice the vacuum raised such functionals' works by up to 0.013 J/m², which is 3% of a layered crystal's. A harder search of the wider cells was then added wherever a wider form competes, except in metallic elements, but such a plane may have a still lower one. The traction is that of the cut of the lowest rigid work, and on the learned potential another cut's peak is over 10% lower in 4% of planes.", "rigid_work_of_separation_J_per_m2": {"r2SCAN": 2.97, "PBEsol": 2.8, "r2SCAN+rVV10": 3.3}, "relaxed_work_of_separation_J_per_m2": {"r2SCAN": 2.54, "PBEsol": 2.36, "r2SCAN+rVV10": 2.86, "HSE06": 2.35}, "relaxed_work_of_separation_in_a_wider_cell_J_per_m2": {"r2SCAN": 2.27, "PBEsol": 2.1, "r2SCAN+rVV10": 2.62, "HSE06": 2.06}, "agreement_on_the_lowest_work": "The methods span 0.56 J/m², or 25% of their mean size.", "peak_traction_GPa": {"r2SCAN": 18.2, "PBEsol": 17.4, "r2SCAN+rVV10": 19.2}, "agreement_on_the_traction": "The methods span 1.8 GPa, or 10% of their mean size.", "opening_at_the_peak_r2SCAN_ang": 0.6, "Griffith_toughness_r2SCAN_MPa_sqrt_m": [0.69, 0.69], "stiffness_along_the_normal_r2SCAN_GPa": 227, "cut": {"bonds_broken_in_the_cell": "6 Ca–O of 2.40 Å", "outermost_atoms": "1 Ca + 1 O on both faces", "gap_between_its_atomic_planes_ang": 1.07, "bonds_broken_per_nm2": 23.4, "rigid_work_per_broken_bond_r2SCAN_eV": 0.79}, "perfect_crystal_r2SCAN": {"space_group": "Fm-3m (225)", "conventional_cell_to_which_the_indices_refer": {"a_ang": 4.792}, "gap_eV": 4.2, "atoms": [{"element": "Ca", "neighbours_ang": "6 O at 2.396", "bader_charge_e": 1.52}, {"element": "O", "neighbours_ang": "6 Ca at 2.396", "bader_charge_e": -1.52}]}, "rigid_opening_r2SCAN": {"columns": ["opening_ang", "energy_J_per_m2", "traction_GPa", "gap_eV"], "rows": ["0 | 0.0 | -0.01 | 4.33", "0.15 | 0.081 | 9.89 | 4.31", "0.3 | 0.273 | 15.2 | 4.27", "0.45 | 0.522 | 17.6 | 4.23", "0.6 | 0.792 | 18.2 | 4.2", "0.8 | 1.148 | 17.3 | 4.16", "1.05 | 1.551 | 14.9 | 4.11", "1.4 | 2.004 | 11.1 | 3.7", "1.9 | 2.437 | 6.6 | 3.24", "2.6 | 2.753 | 2.89 | 2.85", "3.6 | 2.915 | 0.79 | 2.66", "apart | 2.971 | – | 3.12"]}, "starts_on_the_coarser_mesh_r2SCAN": [{"start": "the rigid cut", "work_J_per_m2": 2.54, "ended": "as the one given"}, {"start": "a shake of the best", "work_J_per_m2": 2.54}, {"start": "the potential's lowest", "cells": 2, "cut": "another, which is stepped", "work_J_per_m2": 2.27, "ended": "as the one given"}, {"start": "a shake of the best", "cells": 2, "cut": "another, which is stepped", "work_J_per_m2": 2.27}], "relaxed_slab_r2SCAN": {"slab_gap_eV": 3.34, "ionisation_energy_of_the_highest_filled_level_which_may_be_a_surface_state_eV": 4.27, "outermost_atoms_of_either_face": [{"element": "Ca", "depth_ang": 0.0, "moved_outwards_ang": -0.07, "moved_sideways_ang": 0.19, "neighbours_ang": "1 O at 2.192, 1 O at 2.323, 2 O at 2.396", "bader_charge_e": 1.52}, {"element": "O", "depth_ang": 0.03, "moved_outwards_ang": -0.1, "moved_sideways_ang": 0.16, "neighbours_ang": "1 Ca at 2.214, 1 Ca at 2.299, 2 Ca at 2.396", "bader_charge_e": -1.53}, {"element": "Ca", "depth_ang": 1.1, "moved_outwards_ang": -0.1, "moved_sideways_ang": 0.04, "neighbours_ang": "1 O at 2.214, 1 O at 2.308, 1 O at 2.365, 2 O at 2.396", "bader_charge_e": 1.5}, {"element": "O", "depth_ang": 1.1, "moved_outwards_ang": -0.1, "moved_sideways_ang": 0.06, "neighbours_ang": "1 Ca at 2.192, 1 Ca at 2.312, 1 Ca at 2.336, 2 Ca at 2.396", "bader_charge_e": -1.5}, {"element": "Ca", "depth_ang": 1.95, "moved_outwards_ang": 0.12, "moved_sideways_ang": 0.03, "neighbours_ang": "1 O at 2.299, 1 O at 2.336, 2 O at 2.396, 2 O at 2.495", "bader_charge_e": 1.52}], "structure": {"cell_ang": [[4.792, 0.0, 0.0], [2.396, 5.357, 0.0], [0.0, 0.0, 27.5]], "atoms_ang": ["Ca 0.000 -3.026 6.320", "O -2.396 7.662 6.346", "Ca 0.000 -6.473 7.417", "O -2.396 4.225 7.425", "Ca 0.000 -9.669 8.269", "O -2.396 1.086 8.281", "Ca 0.000 -12.863 9.502", "O -2.396 -2.132 9.489", "Ca 0.000 -16.067 10.535", "O -2.396 -5.353 10.533", "Ca 0.000 -19.297 11.599", "O -2.396 -8.584 11.609", "Ca 0.000 -22.500 12.679", "O -2.396 -11.786 12.679", "Ca 0.000 -25.715 13.750", "O -2.396 -15.000 13.750", "Ca 0.000 -28.929 14.822", "O -2.396 -18.215 14.822", "Ca 0.000 -32.132 15.902", "O -2.396 -21.416 15.891", "Ca 0.000 -35.362 16.965", "O -2.396 -24.647 16.967", "Ca 0.000 -38.566 17.998", "O -2.396 -27.868 18.011", "Ca 0.000 -41.761 19.231", "O -2.396 -31.086 19.219", "Ca 0.000 -44.956 20.083", "O -2.396 -34.225 20.075", "Ca 0.000 -48.403 21.180", "O -2.396 -37.662 21.155"]}}, "slab_in_the_wider_cell_r2SCAN": {"cell": "4.79 × 10.71 Å", "sort": "a stepped cut, which shares the atoms otherwise between the sides", "slab_gap_eV": 3.34, "ionisation_energy_of_the_highest_filled_level_which_may_be_a_surface_state_eV": 4.26, "outermost_atoms_of_either_face": [{"element": "Ca", "depth_ang": 0.0, "neighbours_ang": "2 O at 2.256, 2 O at 2.396", "bader_charge_e": 1.53}, {"element": "O", "depth_ang": 0.02, "neighbours_ang": "1 Ca at 2.246, 1 Ca at 2.265, 2 Ca at 2.396", "bader_charge_e": -1.54}, {"element": "Ca", "depth_ang": 0.98, "neighbours_ang": "1 O at 2.265, 1 O at 2.328, 3 O at 2.397", "bader_charge_e": 1.52}, {"element": "O", "depth_ang": 1.01, "neighbours_ang": "1 Ca at 2.258, 1 Ca at 2.341, 1 Ca at 2.381, 2 Ca at 2.396", "bader_charge_e": -1.52}, {"element": "Ca", "depth_ang": 1.97, "neighbours_ang": "1 O at 2.246, 1 O at 2.314, 2 O at 2.396, 1 O at 2.409", "bader_charge_e": 1.51}], "structure": {"cell_ang": [[4.792, 0.0, 0.0], [0.0, 10.714, 0.0], [0.0, 0.0, 29.6]], "atoms_ang": ["Ca 0.000 -3.018 6.395", "Ca 2.396 -46.179 22.263", "O -2.396 7.703 6.410", "O 0.000 -35.432 22.238", "Ca 0.000 -54.841 23.248", "Ca 2.396 -0.965 7.379", "O -2.396 -44.133 23.233", "O 0.000 9.716 7.404", "O -2.396 1.084 8.485", "O 0.000 6.613 8.372", "Ca 0.000 -9.625 8.463", "Ca 2.396 -4.115 8.366", "O -2.396 -2.095 9.494", "O 0.000 3.141 9.537", "Ca 0.000 -12.803 9.521", "Ca 2.396 -7.584 9.526", "O -2.396 -5.374 10.419", "O 0.000 0.028 10.566", "Ca 0.000 -16.097 10.381", "Ca 2.396 -10.707 10.579", "O -2.396 -8.554 11.625", "O 0.000 -3.216 11.612", "Ca 0.000 -19.268 11.640", "Ca 2.396 -13.945 11.605", "O -2.396 -11.793 12.691", "O 0.000 -6.412 12.673", "Ca 0.000 -22.505 12.694", "Ca 2.396 -17.124 12.666", "O -2.396 -15.001 13.750", "O 0.000 -9.643 13.750", "Ca 0.000 -25.715 13.750", "Ca 2.396 -20.358 13.750", "O -2.396 -18.215 14.821", "O 0.000 -12.858 14.821", "Ca 0.000 -28.929 14.821", "Ca 2.396 -23.572 14.821", "O -2.396 -21.429 15.893", "O 0.000 -16.072 15.893", "Ca 0.000 -32.144 15.893", "Ca 2.396 -26.786 15.893", "O -2.396 -24.637 16.952", "O 0.000 -19.304 16.970", "Ca 0.000 -35.354 16.948", "Ca 2.396 -30.021 16.977", "O -2.396 -27.876 18.018", "O 0.000 -22.499 18.031", "Ca 0.000 -38.591 18.003", "Ca 2.396 -33.199 18.038", "O -2.396 -31.056 19.224", "O 0.000 -25.744 19.076", "Ca 0.000 -41.762 19.261", "Ca 2.396 -36.437 19.064", "O -2.396 -34.335 20.149", "O 0.000 -28.856 20.106", "Ca 0.000 -45.056 20.122", "Ca 2.396 -39.561 20.117", "Ca 0.000 -48.234 21.180", "Ca 2.396 -43.029 21.277", "O -2.396 -37.513 21.158", "O 0.000 -32.328 21.271"]}}, "run_times": ["r²SCAN relaxation of the crystal, in VASP (2 atoms): 82 s on 16 vCPUs (AMD EPYC).", "a search of cuts and their faces on the learned potential PET-MAD (30 atoms): 108 s on 16 vCPUs (AMD EPYC).", "r²SCAN relaxation of a slab, in VASP (30 atoms): 1,162 s on 16 vCPUs (AMD EPYC).", "r²SCAN relaxation of a slab, from a shake, in VASP (30 atoms): 1,498 s on 16 vCPUs (AMD EPYC).", "r²SCAN single point of the closed cell, in VASP, 2 runs (30 atoms): 163 to 164 s each on 16 vCPUs (AMD EPYC, Intel Xeon).", "r²SCAN single point of a slab, in VASP, 3 runs (30 atoms): 404 to 1,372 s each on 16 vCPUs (AMD EPYC, Intel Xeon).", "r²SCAN single point of a partly opened cut, in VASP, 10 runs (30 atoms): 236 to 549 s each on 16 vCPUs (AMD EPYC).", "PBEsol relaxation of the crystal, in VASP (2 atoms): 10 s on 16 vCPUs (AMD EPYC).", "PBEsol single point of the closed cell, in VASP (30 atoms): 149 s on 16 vCPUs (AMD EPYC).", "PBEsol single point of a slab, in VASP, 2 runs (30 atoms): 354 to 395 s each on 16 vCPUs (AMD EPYC).", "PBEsol single point of a partly opened cut, in VASP (30 atoms): 216 s on 16 vCPUs (AMD EPYC).", "r²SCAN+rVV10 single point of the closed cell, in VASP (30 atoms): 180 s on 16 vCPUs (AMD EPYC).", "r²SCAN+rVV10 single point of a slab, in VASP, 2 runs (30 atoms): 739 to 1,086 s each on 16 vCPUs (AMD EPYC).", "r²SCAN+rVV10 single point of a partly opened cut, in VASP (30 atoms): 415 s on 16 vCPUs (AMD EPYC).", "HSE06 single point of the closed cell, in VASP (30 atoms): 3,611 s on 32 vCPUs (AMD EPYC).", "HSE06 single point of a slab, in VASP, 3 runs (30 to 60 atoms): 5,353 to 22,471 s each on 32 vCPUs (AMD EPYC).", "a search of faces in a wider cell on the learned potential PET-MAD, 4 runs (60 atoms): 778 to 2,511 s each on 16 vCPUs (AMD EPYC, Intel Xeon).", "r²SCAN relaxation of a slab, in VASP, 2 runs (60 atoms): 492 to 2,364 s each on 32 vCPUs (AMD EPYC).", "r²SCAN relaxation of a slab, from a shake, in VASP (60 atoms): 5,146 s on 32 vCPUs (AMD EPYC).", "r²SCAN single point of a slab, in VASP, 4 runs (60 atoms): 674 to 1,211 s each on 32 vCPUs (AMD EPYC).", "PBEsol single point of a slab, in VASP, 2 runs (60 atoms): 878 to 937 s each on 32 vCPUs (AMD EPYC).", "r²SCAN+rVV10 single point of a slab, in VASP, 2 runs (60 atoms): 990 to 1,240 s each on 32 vCPUs (AMD EPYC).", "r²SCAN phonons and stiffness of the unstrained crystal, in VASP (32 atoms): 330 s on 32 vCPUs (AMD EPYC)."]}